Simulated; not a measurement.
{"formula": "BaSe2F10", "space_group": "C2/c", "property": "orbital make-up of the electronic states", "method": {"name": "r²SCAN+rVV10, with Löwdin's projections of the states", "program": "our DFT code", "known_error": "In our tests on 61 crystals, our DFT code and VASP agreed within 0.05 eV on a centre and 1 point on a share nine times in ten, but another choice of orbitals often changes a share by 10 to 60% of itself, and typically moves a centre by 0.1 eV, or by 0.3 for an early metal's d and 0.7 for a metal's p."}, "notes": ["Our DFT code projects the states on free atoms' orbitals, made orthogonal by Löwdin's method, and our own script averages over energy, so counts and shares are approximate.", "A shell's centre is the mean energy of the middle 80% of its filled states, over all its element's atoms, and its marks are the means around their 10% and 90% points. Its count includes its share of the bonds, so a formally empty shell has one too.", "What a shell has below the lowest energy that is counted, as in the 2s bands of N, O and F, is left out, so its count can be short.", "Energies are from the valence-band top, and states are counted down to −12 eV, or −17 for Ba 5p. A shell may have gaps between its marks, so its centre is a mean and needn't be a level. Weight in a distant band can pull a mark far out, and the centre too.", "The shares of the highest filled and the lowest empty state are means over any states that are degenerate with them. Those within 0.3 eV can differ, since a flatter band nearby can outweigh that state.", "The rest of the states lies in shells that aren't named, such as most elements' outer s, or in no orbital, as between the atoms. Most metals' empty p shells aren't projected on, so their neighbours' counts and shares take in part of that weight.", "The empty d shell of Ba is projected on for the shares, and not for the counts.", "The d shell of Ba is wide enough to take in part of the neighbours' states, so its weight in the filled states can be too high.", "These states are calculated without spin–orbit coupling, which would split Ba 5p and Se 4p.", "The remaining notes are on the crystal's structure and ground state.", "The gap of a halide in r²SCAN+rVV10 is typically 25 to 35% too narrow, by our tests."], "structure": {"cell": {"a": 16.616, "b": 4.703, "c": 10.054, "beta": 112.97}, "sites": [["Ba", "4e", 0, 0.0431, 0.25], ["Se", "8f", 0.1563, 0.4237, 0.5705], ["F", "8f", 0.058, 0.2469, 0.5496], ["F", "8f", 0.0783, 0.4422, 0.8786], ["F", "8f", 0.112, 0.2989, 0.1521], ["F", "8f", 0.1699, 0.0979, 0.4744], ["F", "8f", 0.1985, 0.2433, 0.7399]], "relaxed_in": "r²SCAN+rVV10", "starting_structure": "a guess, made by putting other elements into another crystal's structure, and relaxing or resizing it with learned potentials"}, "values": {"filled_shells": {"Ba 5p": {"electrons_per_atom": 6.0, "centre_eV": -9.42, "lower_mark_eV": -9.6, "upper_mark_eV": -8.0}, "Se 4p": {"electrons_per_atom": 1.7, "centre_eV": -5.38, "lower_mark_eV": -6.3, "upper_mark_eV": -1.0}, "F 2p": {"electrons_per_atom": 5.5, "centre_eV": -2.79, "lower_mark_eV": -5.7, "upper_mark_eV": -1.3}}, "shares_within_0.3_eV_of_the_valence_band_top_percent": {"F 2p": 68, "Se 4p": 11, "Ba 5d": 1, "the rest": 19}, "shares_within_0.3_eV_of_the_conduction_band_bottom_percent": {"Se 4p": 54, "F 2p": 28, "Ba 5d": 2, "the rest": 15}, "shares_of_the_highest_filled_state_percent": {"F 2p": 69, "Se 4p": 11, "the rest": 19}, "shares_of_the_lowest_empty_state_percent": {"Se 4p": 53, "F 2p": 27, "Ba 5d": 4, "the rest": 16}}, "ground_state": {"method": "r²SCAN+rVV10", "program": "our DFT code", "energy_above_hull_meV_per_atom": 0, "magnetic_order": "none"}, "notes_on_the_results": {"notes": ["The highest energy at which Ba 5p holds most of the states is −9.19 eV, and the next band begins 2.75 eV above that."]}, "run_times": {"this_property": ["Our DFT code, r²SCAN+rVV10 single point with density of states, 2 runs (26 atoms, 108 k-points, 1,014-point k-mesh for the density of states): 65 to 74 s each on 16 vCPUs (AMD EPYC).", "Of these, the runs added for the analysis of the shells (methods run: r²SCAN+rVV10) used 20 vCPU-minutes.", "Of these, the runs added for the analysis of the band edges (methods run: r²SCAN+rVV10) used 17 vCPU-minutes.", "A calculation may also rest on runs that weren't added for it."]}}